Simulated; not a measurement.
{"formula": "Y6Cu2C", "space_group": "P2_1/c", "property": "plasma frequency and Fermi velocity", "method": {"name": "r²SCAN", "program": "The DFT code and BoltzTraP2 26.3.1", "known_error": "In our tests on 28 metals, its plasma frequencies missed the measured ones by 13% in the median and were mostly too high, most of all in the magnets Fe and FeSn, at 1.7 and 2.6 times the measured."}, "notes": ["BoltzTraP2 interpolated the bands from 982 irreducible k-points. The sums over the Fermi surface are at 300 K, without spin–orbit coupling. The plasma frequency is Drude's, unscreened. All electrons are taken to have one mean free path λ, which isn't calculated. Correlations that make electrons heavier are left out.", "These are the figures of the magnetic order that is given, and can change much with that order."], "caution": "The crystal's structure or ground state is in some doubt; see the notes after the results.", "structure": {"cell": {"a": 6.541, "b": 6.958, "c": 11.645, "beta": 123.11}, "sites": [["Y", "4e", 0.1186, 0.0301, 0.239], ["Y", "4e", 0.2461, 0.7066, 0.0605], ["Y", "4e", 0.3576, 0.1934, 0.0588], ["Cu", "4e", 0.2903, 0.0762, 0.7524], ["C", "2a", 0, 0, 0]], "relaxed_in": "r²SCAN", "starting_structure": "a guess, made by putting other elements into a known structure and scaling its cell"}, "values": {"plasma_frequency_eV": 1.49, "rms_fermi_velocity_1e5_m_per_s": 1.43, "resistivity_times_mean_free_path_1e-16_ohm_m2": 34.4, "lowest_plasma_frequency_eV": 1.25, "highest_plasma_frequency_eV": 1.8, "resistivity_times_mean_free_path_along_best_axis_1e-16_ohm_m2": 24.2, "resistivity_times_mean_free_path_along_worst_axis_1e-16_ohm_m2": 46.1, "spin_polarisation_of_current_percent": -13}, "ground_state": {"method": "r²SCAN", "program": "dft", "energy_above_hull_meV_per_atom": 19, "magnetic_order": "ferromagnetic", "kind_of_order_is_decided_in_this_method": false}, "notes_on_the_results": {"notes": ["The plasma frequency is 1.80 eV along b, 1.36 at 9° from the normal to the ab plane and 1.25 at 9° from a, with a root mean square of 1.49.", "The resistivity times λ is 24.2 × 10⁻¹⁶ Ω m² along b, 41.5 at 24° from [101] and 46.1 at 12° from [10−1], with a harmonic mean of 34.4.", "The mean plasma frequency is 0.98 eV for the majority spin and 1.12 eV for the minority spin, which add in squares. In these sums the two spins have 0.55 and 0.48 states per eV and atom, with root-mean-square velocities of 1.29 and 1.57 × 10⁵ m/s. With one relaxation time, the current's spin polarisation is 13%, in favour of the minority spin.", "The remaining notes are on the crystal's structure and ground state.", "DFT often gives a metal weak moments that the real one lacks, so this one's may not be real."]}, "run_times": {"this_property": ["r²SCAN single point with band energies, 9 runs (18 atoms, 216 k-points, spin-polarised): from 66 s (bands at 328 k-points) to 3.2 min (bands at 320 k-points) on 16 vCPUs, summing to 19 min.", "BoltzTraP2, band interpolation and Boltzmann transport, 4 runs (18 atoms): from 3 s (21 bands, 55 irreducible k-points) to 8 s (22 bands, 982 irreducible k-points) on 4 vCPUs (AMD EPYC), summing to 19 s.", "Together these used 5.1 vCPU-hours."]}}